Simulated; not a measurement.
{"series": "Cu clusters on bare NiSi(010), in the setting Pnma, whose b is the shortest axis", "what_changes": "the number of atoms", "about": "These values are gathered from the members' own records, and the series may have further members that aren't given here. A pair of members is compared in the methods that have both. The methods disagree on it if two put it in opposite orders, each by more than any stated margin, and it's otherwise too close to tell if one is within that margin. Signs are counted likewise. A percentage is null where the mean size is within the margin. Agreement between methods doesn't show that they're right.", "quantities": [{"quantity": "energy per atom over the bulk metal, in eV", "methods_and_checks": ["Slab DFT in our DFT code, on the lowest flat and heaped clusters that a search with learned potentials and DFT found. Each semilocal method relaxed those, and any hybrid's or VASP's values are single points. A positive binding is a gain. One that breaks or much stretches a bond of the slab counts as reacted, and is used only where no other was found, or where most clusters react. A cluster is heaped if an atom sits on top of others, or stands over 1.2 Å above one and clearly further from the slab, so an upright one counts. Any other is called flat, and can be tilted, puckered or even three-dimensional. Either may be a saddle. This method missed our own marks against measurements. In r²SCAN+rVV10, dimers' binding on metals had a median error of 47% (0.09 eV; always guessing the measured median gives 34%), too strong in 6 of 14, with the right sign in 10 of 11 changes over 0.1 eV. Lone atoms' binding, nearly all on metals, had a median error of 26% (0.53 eV; always guessing the measured median gives 15%), too strong in 21 of 26, with the right sign in 48 of 62 changes over 0.1 eV. Whether the flat cluster of six is the lower gave the observed wetting in 50 of 59 pairs, and wrongly said 'wets' in 9 and 'does not wet' in 0, while guessing that metals alone are wetted gets 50. No nitride, silica or passivated face was among these. The search can miss a form's lowest cluster, and the slab, its mesh or a sheet's cell can be too small. A search of twice the effort from another seed, on 25 random pairs whose surface mostly stays intact, ended over 0.1 eV lower for 8 of 129 structures and as much higher for 1 (by at most 1.2 eV, or 11% of that one's binding against free atoms). It found 6 forms that the first hadn't, and missed 3. With a denser mesh (and a metal one layer thicker) or a wider sheet, the binding per atom of 12 clusters of four against free atoms moved by at most 0.09 eV (2%). Heaped less flat moved by at most 0.11 eV (10% of its mean size), but for one case whose new search missed the lowest heap, by 2.0 eV."], "members": [{"member": "2 atoms", "note": "The surface reacts, and a lower structure may well have been missed.", "r²SCAN+rVV10": -0.12, "RPBE": -0.16}, {"member": "3 atoms", "note": "The surface reacts, and a lower structure may well have been missed.", "r²SCAN+rVV10": -0.22, "RPBE": -0.19}], "agreement": {"margin": 0.04, "RPBE against r²SCAN+rVV10": {"on_each_member's_sign": {"agree": 2, "disagree": 0}, "on_each_pair's_order": {"agree": 0, "disagree": 0, "too_close_to_tell": 1}, "mean_difference": -0.005, "mean_absolute_difference_as_percent_of_the_mean_size": 20.6, "mean_absolute_difference_in_changes_between_members_as_percent_of_their_mean_size": 70.0}}}]}